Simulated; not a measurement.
{"reaction": "MoO2Br2 + Si(NH2)4 → MoO(OSi(NH2)3)(NH2)Br2", "site": "Si(NH2)4 stands for an amino group. The surface is silicon nitride.", "what": "Addition across Mo=O. It breaks Si–N, and makes Mo–N and Si–O.", "about": "In area-selective deposition, unwanted growth often starts at a few sites or flaws of the surface that should stay bare. This is one first reaction at such a site, of a precursor, a fragment of one, an inhibitor, a co-reactant or a by-product. The second reactant is a small molecule that stands for one site of a surface, and its other groups only cap the bonds that would go on into the solid. It's free in the gas, so it lacks the solid's stiffness, crowding and neighbouring sites, and a cap that bends round and binds can set a value or a trend. Each molecule is taken as a monomer, though some dimerise, as many of Al's do. The entropies and rates are those of two free molecules, so they don't give a chance of sticking to a surface. The reaction was listed by rule, so the same pair may react faster in another way, and its molecules may never have been made. A complex may be held by a cap, and needn't be the lowest. Formulas show which atoms were joined at the start, and no multiple bonds.", "method": {"program": "PySCF 2.15.1, in Gaussian basis sets with density fitting. Elements beyond Kr have scalar-relativistic core potentials, and lighter ones no relativity.", "search": "The learned potential OrbMol-v2 searched each molecule's shapes, conformers and spins. It sought the path from random guesses with the bonds half made, and by drawing the free molecules together, and followed each saddle down on both sides. Isomers of one complex are taken to interconvert freely.", "structures": "The lowest few forms of each molecule and the lowest path's saddles were relaxed in ωB97X-D3(BJ), in def2-TZVP with def2-SVP on C and H. So were that path's intermediates, and the reactants' complex and the deepest one where the potential binds them by over 34 kJ/mol, in one whole spin. That functional also gave the harmonic vibrations (by finite differences), the dipoles, the Mayer bond orders and the Hirshfeld charges, whose free atoms are spherical, spin-restricted Hartree–Fock ones. A structure that is marked as repeated is ωB97X-V's instead, as are its vibrations.", "energies": "Single points on those structures in def2-TZVPD, with no counterpoise correction. ωB97M-V is the main method, and each molecule has the spin that is lowest in it. Open shells are unrestricted, and so is a singlet saddle, pair's complex or molecule with a partly filled d shell, where ωB97X-D3(BJ) finds that lower. Those states were tested for stability only in that functional, from which the others start. The d⁰ molecules of Cr, Ru and Os were tested too, unless a doubt says otherwise, but are taken as open shells only where all four functionals prefer that by 8 kJ/mol or more, since exact exchange favours it. Other singlet molecules are restricted and untested. r²SCAN has no exact exchange, and usually puts barriers too low. Spin–orbit coupling is left out, but for the levels of free O, OH and halogen atoms, which are from separate first-order PBE0 runs in our DFT code.", "thermal_terms": "Ideal gases at 1 bar, of rigid rotors with unscaled harmonic vibrations, each in one conformer. The entropy of modes under about 100 cm⁻¹ is damped by Grimme's formula. All the methods share these terms.", "rates": "Transition-state theory from the free reactants over each saddle, with Eckart's tunnelling. That is in series with their meeting, as hard spheres 5 Å across, and with the products' parting, by detailed balance with such a meeting (or for a single product, with its falling apart at kT/h). They're forward rates, in the limit of high pressure, with any complex in a steady state. An error of 10 kJ/mol changes one eightfold at 300 °C. The shared entropies' error can be tenfold too, and isn't in the spread."}, "known_errors": ["Against measurements on small molecules, ωB97M-V missed three of our five marks. Its reaction enthalpies are off by 7 kJ/mol on average (8%) in 27 cases with no transition metal, which passed, and by 20 (24%) in 14 with one, which missed. Its 16 rates of abstraction are off threefold on average, which passed. Its 12 other rates are off twentyfold, and their changes between like cases by 106%, which missed. The worst are its only two of transition metals: Ti(NMe2)4 with NH3 is ten million times too slow, for no known reason, and Fe(CO)4 with H2, which changes spin, 20,000 times too fast. Its 20 activation energies are off by 7 kJ/mol (42%), which missed. In that order CCSD(T), which lacks that Ti case, is off by 6%, 16%, elevenfold, eightfold and 21%. Four more cases have no calculated rate. Nearly all the rates are of silanes and germanes, and none is of Mo, W, Ru, Rh or Ir, nor of an exchange between centres, a silylation, an addition to an oxo or a transfer of O.", "In 47 random cases with a rate, most of them small, a separate search from other random starts gave one over ten times higher in 1 (2%), by 300,000 times, and over ten times lower in 2.", "DFT refines only the potential's lowest saddle for a stage, unless that fails. ", "No site's model was checked against a measurement on a surface. So a small difference between two sites may be chance."], "molecules": {"MoO2Br2": {"spin": "singlet", "charges_e": ["Mo +0.83"], "dipole_D": 1.25, "symmetry_number": 2}, "Si(NH2)4": {"spin": "singlet", "reacting_bonds": ["Si–N 1.72 Å, order 1.18"], "charges_e": ["Si +0.46"], "dipole_D": 0.01, "symmetry_number": 4}, "MoO(OSi(NH2)3)(NH2)Br2": {"search": "This form is from a further search, which started from a like molecule's form. It's 17 kJ/mol under the first search's in ωB97M-V, from which the path was sought.", "repeated": "So it was repeated in ωB97X-V, which gave any structure and vibrations here. ", "spin": "singlet", "reacting_bonds": ["Mo–N 1.90 Å, order 1.39", "Si–O 1.66 Å, order 1.05"], "charges_e": ["Mo +0.85", "Si +0.49"], "dipole_D": 5.05, "symmetry_number": 1}}, "the_parted_bond_in_the_product": "Si–N 4.20 Å, order 0.00", "reaction_enthalpy_at_298_K_kJ_mol": {"ωB97M-V": -82.1, "PW6B95-D3(BJ)": -84.5, "PBE0-D3(BJ)": -81.9, "r²SCAN-D4": -81.3, "range": "3.2 kJ/mol, 4% of their mean size", "signs": "agree"}, "of_which_zero_point_kJ_mol": 5.7, "reaction_entropy_at_298_K_J_mol_K": -174.2, "ωB97M-V_reaction_free_energy_at_1_bar_kJ_mol": {"100 °C": -16.4, "200 °C": 2.0, "300 °C": 20.3, "400 °C": 38.6}, "paths": [{"whole_spin": "singlet", "tries": 224, "path": "The lowest found. A lower one may exist.", "stages": [{"repeated": "So it was repeated in ωB97X-V, which gave any structure and vibrations here. ", "saddle_between": "the reactants' complex and the product, by descents on the potential, whose saddle is like this one", "imaginary_mode_cm-1": "51i", "enthalpy_over_the_free_reactants_at_298_K_kJ_mol": {"ωB97M-V": -12.3, "PW6B95-D3(BJ)": -21.2, "PBE0-D3(BJ)": -15.1, "r²SCAN-D4": -15.4, "range": "8.9 kJ/mol, 56% of their mean size", "signs": "agree"}, "of_which_zero_point_kJ_mol": 10.4, "entropy_at_298_K_J_mol_K": -200.6, "parting": ["Si–N 1.97 Å, order 0.75"], "forming": ["Mo–N 2.16 Å, order 0.68", "Si–O 1.85 Å, order 0.70"], "other_bonds_between_the_two": ["Mo–N 2.45 Å, order 0.37"], "charge_on_the_first_reactants_atoms_e": -0.16, "structure_Å": "Mo 0.00 0.00 0.00; Br -2.07 -1.11 0.89; Br -1.14 1.98 -0.85; O 1.67 0.56 0.32; O 0.16 -0.96 -1.33; N -0.02 1.12 2.18; H -0.69 0.68 2.80; H -0.14 2.12 2.21; Si 1.68 0.56 2.17; N 0.88 -1.15 1.60; H 1.56 -1.80 1.22; H 0.24 -1.67 2.20; N 2.37 -0.18 3.55; H 3.08 0.26 4.11; H 2.08 -1.07 3.93; N 2.66 1.98 2.14; H 2.85 2.48 1.29; H 3.20 2.30 2.92"}], "lowest_complexes_found": [{"what": "the reactants' complex", "enthalpy_over_the_free_reactants_at_298_K_kJ_mol": {"ωB97M-V": -110.1, "PW6B95-D3(BJ)": -106.7, "PBE0-D3(BJ)": -104.3, "r²SCAN-D4": -92.7, "range": "17.4 kJ/mol, 17% of their mean size", "signs": "agree"}, "entropy_at_298_K_J_mol_K": -186.9, "parting": ["Si–N 1.77 Å, order 1.00"], "forming": ["Mo–N 2.39 Å, order 0.34", "Si–O 4.32 Å, order 0.00"], "other_bonds_between_the_two": ["Mo–N 2.39 Å, order 0.34"], "charge_on_the_first_reactants_atoms_e": -0.29}]}], "rates": {"°C": [100, 200, 300, 400], "log10_rate_constant_cm3_per_molecule_and_s": {"ωB97M-V": [-15.2, -15.5, -15.6, -15.6], "PW6B95-D3(BJ)": [-14.0, -14.5, -14.8, -15.0], "PBE0-D3(BJ)": [-14.8, -15.1, -15.3, -15.4], "r²SCAN-D4": [-14.8, -15.1, -15.3, -15.4], "range": [1.2, 1.0, 0.8, 0.6]}, "ωB97M-V_log10_chance_per_collision": [-5.6, -5.9, -6.1, -6.2], "ωB97M-V_limited_at_300_°C_by": "a saddle", "ωB97M-V_tunnelling_factor_at_the_highest_saddle": [1.0, 1.0, 1.0, 1.0]}, "doubts": ["Some of these results are doubtful; see the notes after them."], "notes_on_the_results": {"doubts": ["In the product the new group has bent back and binds the metal again (Mo–N 2.50 Å, order 0.32), which lowers its enthalpy and entropy. A surface may not allow that, unless it's by a neighbouring group of the site itself.", "The highest saddle is also held by another of the model's groups (Mo–N 2.45 Å, order 0.37). Unless that is a neighbouring group of the site itself, a surface may not offer it, so the saddle may lie too low.", "Its highest saddle lies below the free reactants in electronic energy, where transition-state theory overstates the rate. No barrier was sought on the way into the complex before it."]}, "run_times": ["search over shapes, conformers and spins, with the learned potential OrbMol-v2, 3 runs (5 to 18 atoms): 17 to 144 s each on 4 vCPUs (AMD EPYC).", "ωB97X-D3(BJ) relaxations and vibrations, and single points in four functionals, in PySCF, 2 runs (5 to 13 atoms): 249 to 280 s each on 8 vCPUs (AMD EPYC).", "ωB97X-D3(BJ) relaxations and vibrations, and single points in four functionals, in PySCF, 2 runs (18 atoms): 3,075 to 4,312 s each on 16 vCPUs (AMD EPYC).", "search for a reaction's path, with the learned potential OrbMol-v2, 2 runs (18 atoms): 667 to 806 s each on 16 vCPUs (AMD EPYC).", "ωB97X-D3(BJ) saddle search and vibrations, and single points in four functionals, in PySCF (18 atoms): 2,624 s on 16 vCPUs (AMD EPYC).", "ωB97X-V saddle search and vibrations, and single points in four functionals, in PySCF (18 atoms): 2,944 s on 32 vCPUs (Intel Xeon).", "ωB97X-D3(BJ) relaxation of a complex, its vibrations, and single points in four functionals, in PySCF (18 atoms): 3,091 s on 16 vCPUs (AMD EPYC).", "ωB97X-V relaxations and vibrations, and single points in four functionals, in PySCF (18 atoms): 5,382 s on 32 vCPUs (Intel Xeon)."]}